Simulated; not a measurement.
{"formula": "FrSeH", "space_group": "I4/m", "property": "Bader charges", "method": {"name": "r²SCAN+rVV10, with Bader's analysis of the density", "program": "our DFT code", "known_error": "In our tests on over 100 crystals, our DFT code's and VASP's mean charges of an element differed by 0.01 e in the median, and by about 0.3 e at most, in perchlorates, where our DFT code's match a calculation with all the electrons."}, "notes": ["A Bader charge is not an oxidation state: in a salt it's usually smaller, and in an alloy it also counts how the atoms share the space.", "Our own script averages the atoms' charges, and gives any maximum of the density on a bond between two like atoms of a non-metal or metalloid to those atoms.", "The values leave out spin–orbit coupling.", "The remaining notes are on the crystal's structure and ground state.", "Nearly all the compounds of Fr from which the hull is built are copies of like elements' compounds, so a missing competing phase is likelier than usual.", "The gap in r²SCAN+rVV10 is typically 20 to 30% too narrow, by our tests.", "With spin–orbit coupling a gap in r²SCAN+rVV10 is usually too narrow, so it needn't be nearer the real one than the gap without."], "values": {"mean_charges_e": {"Fr": 0.8, "H": -0.12, "Se": -0.68}, "mean_basin_volumes_Å3": {"Fr": 41.3, "H": 7.0, "Se": 39.3}}, "structure": {"cell": {"a": 8.568, "c": 9.547}, "sites": [["Fr", "4d", 0, 0.5, 0.25], ["Fr", "4e", 0, 0, 0.2408], ["H", "8h", 0.2542, 0.4199, 0], ["Se", "8h", 0.247, 0.7475, 0]], "relaxed_in": "r²SCAN+rVV10", "starting_structure": "a guess, made by putting other elements into another crystal's structure, with its cell estimated from like compounds, by learned potentials and a fit to DFT's volumes"}, "ground_state": {"method": "r²SCAN+rVV10", "program": "our DFT code", "energy_above_hull_meV_per_atom": 0, "magnetic_order": "none"}, "run_times": {"this_property": ["Our DFT code, r²SCAN+rVV10 single point with Bader charges (12 atoms, 108 k-points): 55 s on 4 vCPUs (Intel Xeon)."]}}